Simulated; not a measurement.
{"title": "Ordered monolayers of R–SH (R = pentafluorophenyl) on bare Ag(111)", "method": "Plane-wave PAW DFT in VASP 6.6.1, at 0 K with no vibrations. rev-vdW-DF2 relaxed the structures, and r²SCAN+rVV10, optB88-vdW and BEEF-vdW are single points on those. The three vdW-DFs use VASP's recommended PAW datasets at 500 eV, and r²SCAN+rVV10 harder ones at 600 eV. The single points have real-space projectors, a dipole correction and on a metal a finer mesh of k-points than the relaxations. Smearing is Gaussian, of 0.15 eV on a metal and otherwise 0.03, and energies are extrapolated to none. At each density, rigid molecules with extended chains were packed from random starts, the learned potential PET-MAD-S with D3 relaxed and varied the best of those, and DFT relaxed the lowest few. The free molecule is the lowest of up to four conformers, with its chain extended.", "known_errors": "This kind of calculation missed our marks against measured monolayers, each of which was compared at its measured density, or else at the one with the lowest energy per molecule. For 33 layers the change of work function was off by 0.5 to 0.6 eV (69 to 87%, by the functional), mostly too negative, which is about as poor as guessing one value. Only 8 of those were measured from a clean face, and there rev-vdW-DF2 was off by 0.4 eV (56%). The tilts of 22 were off by 23° (109%), mostly too large. The thicknesses of 13 were off by 18%, and the densities of 18 by 19%, both mostly too small. The energies are unchecked. A second, harder search of 55 random layers found a packing over 0.1 eV lower for 3 of them, by up to 0.3 eV (16%). It moved their changes of work function, which depend strongly on the packing, by about 0.14 eV (12%) on average, and by up to 1.6 eV. Finer k-points moved 16 layers' energies by at most 0.02 eV (0.3% on average). The layer is a perfect crystal with at most three molecules in its cell, on a flat face. So small a cell can space the heads unevenly, which overstates a layer's crowding. A real layer has disordered chains, domains and pinholes, and may rebuild the face, as thiolates do on Cu, Ag and Au by binding adatoms. The search started from the stated form of the head, with acidic protons free to move, so another form may be lower. No barrier to forming the layer, or to its falling apart, was calculated. The energies leave out the entropy that a gas loses on binding, and any solvent, so they don't by themselves say which density forms. ", "face": {"name": "bare Ag(111)", "made": "The slab was cut from the bulk crystal, with 4 atomic layers. The lowest 2 are held at the bulk's places. It keeps the lattice constants of r²SCAN+rVV10, and was relaxed again in each layer's own cell."}, "molecule": {"formula": "C₆HF₅S", "smiles": "Sc1c(F)c(F)c(F)c(F)c1F", "R": "pentafluorophenyl"}, "equation": "R–SH → RS* + ½ H₂", "notation": "* marks what is on the face, and a negative energy is downhill from the clean face and the gas. A tilt is from the face's normal, and the thickness runs from the clean face's highest atom to each molecule's highest, both other than H, and is averaged over the cell's molecules. The change of work function is that of the vacuum level over the face, against that under the slab.", "layers": [{"molecules_per_nm²": 3.97, "area_per_molecule_Å²": 25.2, "molecules_in_the_cell": 2, "k_points": "4×9", "energy_of_the_equation_per_molecule_eV": {"rev-vdW-DF2": -0.93, "r²SCAN+rVV10": -1.24, "optB88-vdW": -1.14, "BEEF-vdW": -0.6}, "energy_per_area_in_rev-vdW-DF2_eV_per_nm²": -3.7, "change_of_work_function_eV": {"rev-vdW-DF2": 1.04, "r²SCAN+rVV10": 1.08, "optB88-vdW": 1.09, "BEEF-vdW": 1.31}, "work_function_of_the_clean_slab_eV": {"rev-vdW-DF2": 4.79, "r²SCAN+rVV10": 4.55, "optB88-vdW": 4.81, "BEEF-vdW": 4.67}, "tilt_of_each_tail_degrees": [19, 28], "thickness_Å": 7.3, "each_molecule's_bonds_to_the_face_Å": ["S–Ag 2.52, S–Ag 2.54, S–Ag 2.70", "S–Ag 2.55, S–Ag 2.58, S–Ag 2.83"], "packings_relaxed_with_the_potential": 63, "DFT's_other_packings_above_it_eV_per_molecule": [0.01, 0.03]}, {"molecules_per_nm²": 3.47, "area_per_molecule_Å²": 28.8, "molecules_in_the_cell": 2, "k_points": "4×8", "energy_of_the_equation_per_molecule_eV": {"rev-vdW-DF2": -1.01, "r²SCAN+rVV10": -1.31, "optB88-vdW": -1.22, "BEEF-vdW": -0.69}, "energy_per_area_in_rev-vdW-DF2_eV_per_nm²": -3.5, "change_of_work_function_eV": {"rev-vdW-DF2": 0.91, "r²SCAN+rVV10": 0.97, "optB88-vdW": 1.0, "BEEF-vdW": 1.15}, "work_function_of_the_clean_slab_eV": {"rev-vdW-DF2": 4.78, "r²SCAN+rVV10": 4.53, "optB88-vdW": 4.79, "BEEF-vdW": 4.65}, "tilt_of_each_tail_degrees": [38, 38], "thickness_Å": 6.6, "each_molecule's_bonds_to_the_face_Å": ["S–Ag 2.54, S–Ag 2.55, S–Ag 2.85", "S–Ag 2.53, S–Ag 2.56, S–Ag 2.85"], "packings_relaxed_with_the_potential": 68, "DFT's_other_packings_above_it_eV_per_molecule": [0.01, 0.06]}, {"molecules_per_nm²": 2.78, "area_per_molecule_Å²": 36.0, "molecules_in_the_cell": 1, "k_points": "6×9", "energy_of_the_equation_per_molecule_eV": {"rev-vdW-DF2": -1.03, "r²SCAN+rVV10": -1.29, "optB88-vdW": -1.21, "BEEF-vdW": -0.71}, "energy_per_area_in_rev-vdW-DF2_eV_per_nm²": -2.9, "change_of_work_function_eV": {"rev-vdW-DF2": 0.72, "r²SCAN+rVV10": 0.76, "optB88-vdW": 0.81, "BEEF-vdW": 0.92}, "work_function_of_the_clean_slab_eV": {"rev-vdW-DF2": 4.77, "r²SCAN+rVV10": 4.53, "optB88-vdW": 4.79, "BEEF-vdW": 4.65}, "tilt_of_each_tail_degrees": [46], "thickness_Å": 6.0, "each_molecule's_bonds_to_the_face_Å": ["S–Ag 2.53, S–Ag 2.53"], "packings_relaxed_with_the_potential": 51, "DFT's_other_packings_above_it_eV_per_molecule": [0.04, 0.14]}], "between_the_densities": {"molecules_per_nm²_with_the_lowest_energy_per_molecule": {"rev-vdW-DF2": 2.78, "r²SCAN+rVV10": 3.47, "optB88-vdW": 3.47, "BEEF-vdW": 2.78}, "one_density_is_within_0.05_eV_of_the_lowest_in_every_method": true, "energy_of_each_added_molecule_eV": {"from 2.78 to 3.47 per nm²": {"rev-vdW-DF2": -1.0, "r²SCAN+rVV10": -1.4, "optB88-vdW": -1.3, "BEEF-vdW": -0.6}, "from 3.47 to 3.97 per nm²": {"rev-vdW-DF2": -0.4, "r²SCAN+rVV10": -0.7, "optB88-vdW": -0.6, "BEEF-vdW": 0.0}}, "note": "An added molecule's energy is a small difference between two layers, which magnifies their errors several times."}, "structure_of_one_layer": {"molecules_per_nm²": 3.47, "cell_Å": [[-11.53, 0.0, 0.0], [0.0, -4.993, 0.0], [0.0, 0.0, 30.0]], "atoms_Å": ["Ag -2.88 -3.33 1.00 held", "Ag -1.44 -4.16 3.35 held", "Ag 0.01 -4.99 5.71", "Ag -10.03 -0.77 8.13", "Ag 0.00 -3.33 1.00 held", "Ag -10.09 -4.16 3.35 held", "Ag -8.63 -5.00 5.76", "Ag -7.22 -0.81 8.13", "Ag -1.44 -0.83 1.00 held", "Ag 0.00 -1.66 3.35 held", "Ag -10.09 -2.48 5.73", "Ag -8.65 -3.29 8.06", "Ag -8.65 -3.33 1.00 held", "Ag -7.21 -4.16 3.35 held", "Ag -5.76 -4.99 5.71", "Ag -4.27 -0.77 8.13", "Ag -10.09 -0.83 1.00 held", "Ag -8.65 -1.66 3.35 held", "Ag -7.20 -2.48 5.71", "Ag -5.78 -3.36 8.01", "Ag -5.77 -3.33 1.00 held", "Ag -4.32 -4.16 3.35 held", "Ag -2.87 -5.00 5.76", "Ag -1.45 -0.81 8.13", "Ag -7.21 -0.83 1.00 held", "Ag -5.77 -1.66 3.35 held", "Ag -4.32 -2.48 5.73", "Ag -2.88 -3.29 8.06", "Ag -4.32 -0.83 1.00 held", "Ag -2.88 -1.66 3.35 held", "Ag -1.43 -2.48 5.71", "Ag -0.01 -3.36 8.01", "S -5.72 -1.42 10.11", "C -6.12 -0.31 11.41", "C -5.25 0.71 11.84", "F -4.08 0.91 11.19", "C -5.55 1.52 12.93", "F -4.70 2.49 13.31", "C -6.74 1.32 13.63", "F -7.04 2.11 14.68", "C -7.61 0.31 13.24", "F -8.76 0.11 13.93", "C -7.30 -0.48 12.14", "F -8.18 -1.45 11.78", "S -11.48 -1.42 10.10", "C -11.88 -0.31 11.41", "C -13.06 -0.49 12.14", "F -13.93 -1.46 11.78", "C -13.38 0.30 13.24", "F -14.52 0.10 13.93", "C -12.50 1.32 13.63", "F -12.81 2.11 14.67", "C -11.31 1.52 12.92", "F -10.47 2.50 13.31", "C -11.02 0.71 11.83", "F -9.84 0.92 11.18"]}, "run_times": ["rev-vdW-DF2 relaxation of a molecule in VASP, with the learned potential PET-MAD-S choosing the steps (13 atoms): 239 s on 32 vCPUs (AMD EPYC).", "single points of a molecule in VASP, in rev-vdW-DF2, optB88-vdW, BEEF-vdW (13 atoms): 351 s on 32 vCPUs (AMD EPYC).", "single points of a molecule in VASP, in r²SCAN+rVV10 (13 atoms): 213 s on 32 vCPUs (AMD EPYC).", "rev-vdW-DF2 relaxation of a molecule in VASP, with the learned potential PET-MAD-S choosing the steps (2 atoms): 160 s on 8 vCPUs (AMD EPYC).", "single points of a molecule in VASP, in rev-vdW-DF2, optB88-vdW, BEEF-vdW (2 atoms): 206 s on 8 vCPUs (AMD EPYC).", "single points of a molecule in VASP, in r²SCAN+rVV10 (2 atoms): 183 s on 8 vCPUs (AMD EPYC).", "search over packings with the learned potential PET-MAD-S and D3, 2 runs (52 to 56 atoms): 162 to 208 s each on 32 vCPUs (Intel Xeon).", "rev-vdW-DF2 relaxation in VASP, with the learned potential PET-MAD-S choosing the steps, 6 runs (52 to 56 atoms): 1,007 to 2,627 s each on 32 vCPUs (AMD EPYC, Intel Xeon).", "rev-vdW-DF2 relaxation in VASP, with the learned potential PET-MAD-S choosing the steps, 11 runs (20 to 32 atoms): 412 to 934 s each on 16 vCPUs (AMD EPYC, Intel Xeon).", "single points in VASP, in rev-vdW-DF2, optB88-vdW, BEEF-vdW, 4 runs (52 to 56 atoms): 1,056 to 1,558 s each on 32 vCPUs (AMD EPYC).", "single points in VASP, in rev-vdW-DF2, optB88-vdW, BEEF-vdW, 6 runs (20 to 32 atoms): 1,015 to 2,526 s each on 16 vCPUs (AMD EPYC, Intel Xeon).", "single points in VASP, in r²SCAN+rVV10, 6 runs (20 to 56 atoms): 1,283 to 4,380 s each on 32 vCPUs (AMD EPYC, Intel Xeon).", "single points in VASP, in rev-vdW-DF2, with spin, 2 runs (52 to 56 atoms): 447 to 517 s each on 32 vCPUs (AMD EPYC).", "search over packings with the learned potential PET-MAD-S and D3 (32 atoms): 123 s on 16 vCPUs (Intel Xeon).", "single points in VASP, in rev-vdW-DF2, with spin (32 atoms): 472 s on 16 vCPUs (AMD EPYC)."]}